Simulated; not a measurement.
{"formula": "ScNi4", "space_group": "C2/m", "property": "orbital make-up of the electronic states", "method": {"name": "r²SCAN, with Löwdin's projections of the states", "program": "our DFT code", "known_error": "In our tests on 61 crystals, our DFT code and VASP agreed within 0.05 eV on a centre and 1 point on a share nine times in ten, but another choice of orbitals often changes a share by 10 to 60% of itself, and typically moves a centre by 0.1 eV, or by 0.3 for an early metal's d and 0.7 for a metal's p."}, "notes": ["Our DFT code projects the states on free atoms' orbitals, made orthogonal by Löwdin's method, and our own script averages over energy, so counts and shares are approximate.", "A shell's centre is the mean energy of the middle 80% of its filled states, over all its element's atoms, and its marks are the means around their 10% and 90% points. Its count includes its share of the bonds, so a formally empty shell has one too.", "Energies are from the Fermi level, and states are counted down to −12 eV, or −17 for Sc 3d. A shell may have gaps between its marks, so its centre is a mean and needn't be a level. Weight in a distant band can pull a mark far out, and the centre too.", "Densities of states are of both spins, and are converged to about 5%, except beside narrow peaks and in dips. Those at the Fermi level are averaged over about 0.1 eV, so beside a steep edge they take in its tail.", "The rest of the states lies in shells that aren't named, such as most elements' outer s, or in no orbital, as between the atoms. Most metals' empty p shells aren't projected on, so their neighbours' counts and shares take in part of that weight.", "The d shell of Sc is wide enough to take in part of the neighbours' states, so its weight in the filled states and at the Fermi level can be too high."], "caution": "The crystal's structure or ground state is in some doubt; see the notes after the results.", "structure": {"cell": {"a": 4.678, "b": 8.126, "c": 9.98, "beta": 99.52}, "sites": [["Sc", "2a", 0, 0, 0], ["Sc", "4i", 0.1276, 0, 0.3556], ["Ni", "4g", 0, 0.3332, 0], ["Ni", "4i", 0.4279, 0, 0.7995], ["Ni", "8j", 0.1405, 0.3322, 0.4065], ["Ni", "8j", 0.1822, 0.2512, 0.8003]], "relaxed_in": "r²SCAN", "starting_structure": "a guess, made by putting other elements into another crystal's structure, and relaxing or resizing it with learned potentials"}, "values": {"filled_shells": {"Sc 3d": {"electrons_per_atom": 1.9, "centre_eV": -2.47, "lower_mark_eV": -4.6, "upper_mark_eV": -0.6}, "Ni 3d": {"electrons_per_atom": 8.9, "centre_eV": -2.03, "lower_mark_eV": -3.8, "upper_mark_eV": -0.6}}, "states_at_the_fermi_level_per_eV_per_atom": 0.8, "mean_states_per_eV_per_atom_in_ranges_from_the_fermi_level": {"−1.5 to 0 eV": 1.95, "−0.3 to 0 eV": 0.89, "0 to 0.3 eV": 0.79, "0 to 1.5 eV": 0.66}, "shares_at_the_fermi_level_percent": {"Ni 3d": 78, "Sc 3d": 9, "the rest": 13}, "states_at_the_fermi_level_per_eV_per_atom_of_its_element": {"Sc 3d": 0.36, "Ni 3d": 0.77}}, "ground_state": {"method": "r²SCAN", "program": "our DFT code", "energy_above_hull_meV_per_atom": 0, "magnetic_order": "ferromagnetic", "kind_of_order_is_decided_in_this_method": false}, "notes_on_the_results": {"notes": ["Within 1.5 eV of the Fermi level the density of states, per eV and atom and averaged over about 0.1 eV, is highest (2.78) at −1.00 eV. Within 1.5 eV of the Fermi level it is lowest (0.45) at +0.80 eV.", "The remaining notes are on the crystal's structure and ground state.", "The magnetic order is undecided, since the lowest states are too close to rank with confidence. DFT often gives a metal weak moments that the real one lacks, so this one's may not be real."]}, "run_times": {"this_property": ["Our DFT code, r²SCAN single point with density of states (15 atoms, 324 k-points, 1,792-point k-mesh for the density of states, spin-polarised): 2.5 min on 16 vCPUs (AMD EPYC)."]}}